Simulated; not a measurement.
{"property": "energy of slip along a plane", "host": "BeO", "host_structure": "wurtzite", "slip": "slip by 1/3[1 -1 0 0] on (0 0 0 1), in the glide set", "condition": "+2% of biaxial strain", "series": ["The slip by 1/3[1 -1 0 0] on (0 0 0 1), in the glide set in wurtzite BeO, by biaxial strain"], "definition": "It's the generalised stacking-fault energy: the excess over the perfect crystal, for each unit of area, as the crystal above a plane slips on that below. Its highest value is the unstable fault energy, and isn't a dislocation's Peierls barrier. On the straight path the atoms and the cell relax only along the normal. No atom relaxes along the vector, and the plane keeps its smallest cell, so a lower route may exist. Where the plane has unlike gaps between its layers of atoms, the curve is for one of them, which the structure shows. The strain lies in the fault's plane, and the crystal is free along the normal.", "method": "r²SCAN, with plane waves and PAW, in a leaning periodic cell of 20 atoms with no vacuum, and one slip plane in its 22 Å. The learned potential PET-MAD mapped 77 shifts, up to 0.5 Å to either side of the straight path, in the unstrained neutral crystal. It found no route over 4% lower, and r²SCAN's top fell by under 2% when it was shaken and freed sideways. The plane waves faded out smoothly about a cutoff of 540 eV, with Gaussian smearing of 0.05 eV, and energies are taken to zero width. It was relaxed on 10×10×1 k-points, and its energy is on 17×17×1. The DFT code's search for lower electronic states ran on each final structure, and included magnetic ones. HSE06, PBEsol and LDA repeated the highest points and the end as single points on r²SCAN's structures, at 510, 510 and 510 eV. The structures were scaled by 1.000 for PBEsol and 0.990 for LDA, which brings the pure host to that functional's own volume. HSE06 took the coarser mesh, and its energies add r²SCAN's change from that to the finer one. There is no spin–orbit coupling, and no vibration or temperature. Neighbours are listed out to 2.00 Å, or to 1.22 times the nearest one's distance if that is more.", "known_errors": "The energy of slip hasn't been checked against measurements. Cells half as long again moved six curves' tops by 0.3% on average. A search on a wider grid, with about four times the points, found no lower unbroken path for any of 20 curves drawn at random. The effect of strain or of carriers hasn't been checked against measurements.", "geometry_r2SCAN": {"vector_in_the_printed_cells_ang": [0.0, 1.585, 0.0], "its_length_ang": 1.585, "gap_between_the_atomic_planes_ang": 0.521}, "straight_path": {"highest_energy_mJ_per_m2": {"r2SCAN": 1476, "HSE06": 1465, "PBEsol": 1478, "LDA": 1610}, "agreement": "The methods agree on the sign. They span 145, or 10% of their mean size.", "its_share_of_the_vector": 0.5, "steepest_slope_r2SCAN_GPa": 29.33, "curve_r2SCAN": {"share_of_the_vector": [0.1, 0.2, 0.3, 0.4, 0.5, 0.6, 0.7, 0.8, 0.9, 1.0], "energy_mJ_per_m2": [218, 658, 1082, 1369, 1476, 1396, 1135, 734, 311, 99.6], "restoring_stress_GPa": [23.96, 29.15, 23.14, 12.6, 0.86, -10.92, -21.61, -27.82, -23.15, 0.0], "expansion_along_the_normal_ang": [0.02, 0.04, 0.08, 0.1, 0.11, 0.1, 0.09, 0.06, 0.03, 0.02], "gap_on_the_mesh_eV": [8.16, 7.6, 7.13, 6.83, 6.71, 6.77, 7.02, 7.47, 8.03, 8.2], "shortest_distance_across_the_plane_ang": ["O–Be 1.60", "O–Be 1.56", "O–Be 1.54", "O–Be 1.52", "O–Be 1.52", "O–Be 1.52", "O–Be 1.54", "O–Be 1.56", "O–Be 1.61", "O–Be 1.67"]}, "at_the_highest_point_r2SCAN": {"on_the_coarser_mesh_mJ_per_m2": 1476, "nearest_inequivalent_atoms": [{"element": "O", "height_ang": -2.49, "neighbours_ang": "1 Be at 1.637, 3 Be at 1.671", "bader_charge_e": -1.76}, {"element": "Be", "height_ang": -1.96, "neighbours_ang": "1 O at 1.634, 3 O at 1.671", "bader_charge_e": 1.76}, {"element": "O", "height_ang": -0.32, "neighbours_ang": "2 Be at 1.517, 1 Be at 1.634", "bader_charge_e": -1.75}, {"element": "Be", "height_ang": 0.32, "neighbours_ang": "2 O at 1.517, 1 O at 1.626", "bader_charge_e": 1.76}, {"element": "O", "height_ang": 1.95, "neighbours_ang": "1 Be at 1.626, 3 Be at 1.672", "bader_charge_e": -1.77}, {"element": "Be", "height_ang": 2.48, "neighbours_ang": "1 O at 1.637, 3 O at 1.672", "bader_charge_e": 1.76}], "cell_ang": [[2.745, 0.0, 0.0], [1.372, 2.377, 0.0], [0.0, 0.792, 21.81]], "atoms_ang": ["Be 1.372 0.792 0.238", "O 1.372 0.792 1.875", "Be 2.745 1.585 2.410", "O 2.745 1.585 4.047", "Be 1.372 0.792 4.582", "O 1.372 0.792 6.219", "Be 2.745 1.585 6.748", "O 2.745 1.585 8.382", "Be 1.372 1.585 9.029", "O 1.372 1.585 10.655", "Be 2.745 2.377 11.189", "O 2.745 2.377 12.826", "Be 1.372 1.585 13.361", "O 1.372 1.585 14.998", "Be 2.745 2.377 15.533", "O 2.745 2.377 17.170", "Be 1.372 1.585 17.704", "O 1.372 1.585 19.341", "Be 2.745 2.377 19.876", "O 2.745 2.377 21.513"]}}, "energy_at_the_straight_path's_end_mJ_per_m2": {"r2SCAN": 99.6, "HSE06": 114, "PBEsol": 95.0, "LDA": 90.9}, "perfect_crystal_r2SCAN": {"space_group": "P6_3mc (186)", "unstrained_cell_to_which_the_indices_refer": {"a_ang": 2.691, "b_ang": 2.691, "c_ang": 4.371, "alpha": 90.0, "beta": 90.0, "gamma": 120.0}, "bulk_modulus_at_fixed_shape_and_sites_GPa": 225, "unstrained_gap_eV": 8.56, "stress_xx_yy_zz_GPa_tension_positive": [10.2, 10.2, 0.0], "atoms": [{"element": "Be", "neighbours_ang": "1 O at 1.649, 3 O at 1.668", "bader_charge_e": 1.76}, {"element": "O", "neighbours_ang": "1 Be at 1.649, 3 Be at 1.668", "bader_charge_e": -1.76}]}, "run_times": ["r²SCAN relaxation of the perfect crystal, in the DFT code (4 atoms): 10 s on 8 vCPUs (AMD EPYC).", "a search of paths of slip on the learned potential PET-MAD (12 atoms): 31 s on 16 vCPUs (AMD EPYC).", "r²SCAN single points of the perfect crystal, in the DFT code (20 atoms): 39 s on 8 vCPUs (AMD EPYC 9755).", "r²SCAN relaxations and single points along a slip, in the DFT code, 2 runs (20 atoms): 63 to 549 s each on 16 vCPUs (Intel Xeon, Intel Xeon 6975P-C).", "HSE06 single points on r²SCAN's structures, in the DFT code (20 atoms): 204 s on 16 vCPUs (AMD EPYC 9755).", "PBEsol search for the perfect crystal's volume, in the DFT code (4 atoms): 4 s on 8 vCPUs (AMD EPYC).", "PBEsol single points on r²SCAN's structures, in the DFT code (20 atoms): 23 s on 16 vCPUs (AMD EPYC).", "LDA search for the perfect crystal's volume, in the DFT code (4 atoms): 4 s on 8 vCPUs (AMD EPYC).", "LDA single points on r²SCAN's structures, in the DFT code (20 atoms): 41 s on 16 vCPUs (AMD EPYC 9755)."]}